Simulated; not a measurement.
{"property": "cleavage with guests", "host": "Rh", "host_structure": "fcc", "plane": "(1 1 1)", "guest": "Sc on Rh sites", "coverage": "4.0 per nm², which is 1 in 4 of the plane's own cells", "series": ["The cleavage of fcc Rh on (1 1 1), with guests on Rh sites, 1 in 4 cells", "The cleavage of fcc Rh on (1 1 1), with Sc on Rh sites"], "definition": "The guests lie in an ordered sheet at the cut. The work of separation is the energy to part the crystal at a cut, per unit area, and so is the sum of the two new faces' energies. The rigid one moves the two sides apart with no atom relaxed, and the traction is its slope with the opening. The relaxed work's change for each guest is the guest's energy on the new face less that in the crystal, which is the segregation energy in Rice and Wang's theory of embrittlement. A negative one weakens the crystal. The number of guests is fixed, as in a fast fracture, and every cell is neutral. The relaxed work takes them from their lowest form in the crystal to their lowest on a face, and the rigid one parts the crystal as it has relaxed around them. The rigid values are those of one cut. The cut one layer further along, or one that leaves the guests on the other half, can be weaker. Other defects of the same atoms in the crystal, such as an interstitial guest beside a vacancy, weren't searched, and may be lower. The z axis is the plane's normal, so a slab's upper face is (1 1 1).", "method": "r²SCAN in VASP 6.6.1 (a patched build), on 28 sites that are 15.4 Å thick, in a cell of 5.37 × 5.37 Å at 60°, with about 12.5 Å of vacuum once they're apart. The learned potential PET-MAD ranked the plane's cuts, of which r²SCAN's lowest was taken, and searched the clean faces for a reconstruction in this cell. It then relaxed the guest from the faces' outermost Rh sites, and from each sort of Rh site in the crystal, in 22 relaxations. r²SCAN relaxed the lowest forms, and every value and structure here is DFT's. In the crystal the plane's lattice and the cell's lean were held, and its height relaxed on the coarser mesh, so the traction at no opening isn't quite zero. Moments were tried with the guest in the crystal and on a face. In the guest's relaxations, the host's own atoms were given moments only on a face whose clean form has some. Proposed forms in which a layer peels off, or a whole dense plane of a clean face slides onto other sites, were left out, since in a metastable crystal they begin another phase. The slab's middle, with 4 of its atoms, was held as in the crystal. The rest was relaxed on 25 k-points, and the energy is on 75 k-points, with Methfessel–Paxton smearing of 0.16 eV and, where its faces differ, a dipole correction. A relaxation had that only if the slab has a gap and its two vacuum levels differ by over 1 eV. The closed cell has the same points in the plane, and its cut was opened by lengthening its third vector, with fewer points along that as it opens, which can move the curve's tail by up to 3% of the work. All values are from plane waves to 600 eV and the PAW datasets Rh_sv_GW and Sc_sv_GW. Stresses were corrected for the basis's Pulay stress. Moments, parallel on each face, were tried on any d elements among the atoms that lose bonds. A magnetic state is given if it's over 4 meV lower, so where moments are just setting in, a traction can be too high by a few per cent of the peak. PBEsol, RPBE and r²SCAN+rVV10 repeated the key energies, and the traction at r²SCAN's peak, as single points on its structures, strained to their own lattices, but for r²SCAN+rVV10, which is on r²SCAN's. The other functionals had the starting moments of r²SCAN's magnetic states, and tried no others. Bader's charges are from critic2. Neighbours are listed out to 3.28 Å, or to 1.22 times the nearest one's distance if that is more, and gaps are those on the k-mesh. There is no spin–orbit coupling, zero-point motion or temperature.", "known_errors": "On the cases calculated so far, the main method missed its check against published measurements, most of them taken from abstracts or at second hand: against solutes' measured enthalpies of segregation to elements' surfaces, the sign was right in 63 of 69. The size was off by 85% (0.33 eV) at the median of 30, and typically 1.7 times the measured one, and the order was right in 87% of the pairs whose measurements differ by over 30%. In a few tests, a finer k-mesh, a thicker slab or single points in a second code, our DFT code, moved a guest's change in the relaxed work by about 0.01 eV, or under 1% of its cell's work. A harder search of 9 random cases moved none by over 0.01 eV. Those forms are included, but a face, or a guest on a site, may have a lower one too. The changes in the rigid work and the traction depend far more on the guest's form, and on how it lies to the cut: with N in AlN, two equally low forms give the first as 0.0 and −1.0 eV. ", "doubts": ["Some of these results are doubtful; see the notes after them."], "change_in_the_relaxed_work_eV_per_guest": {"r2SCAN": -0.24, "PBEsol": -0.36, "RPBE": -0.17, "r2SCAN+rVV10": -0.32}, "agreement_on_that_change": "The methods agree on the sign. They span 0.19 eV, or 70% of their mean size.", "change_in_the_relaxed_work_percent": {"r2SCAN": -3.3, "PBEsol": -4.8, "RPBE": -2.9, "r2SCAN+rVV10": -3.9}, "change_in_the_rigid_work_eV_per_guest": {"r2SCAN": -0.11, "PBEsol": -0.2, "RPBE": -0.06, "r2SCAN+rVV10": -0.18}, "change_in_the_peak_traction_percent": {"r2SCAN": -6.6, "PBEsol": -8.2, "RPBE": -7.5, "r2SCAN+rVV10": -6.7}, "agreement_on_the_traction's_change": "The methods agree on the sign. They span 1.6 percentage points, or 22% of their mean size.", "relaxed_work_of_separation_J_per_m2": {"with_guests": {"r2SCAN": 4.39, "PBEsol": 4.67, "RPBE": 3.55, "r2SCAN+rVV10": 5.11}, "clean": {"r2SCAN": 4.54, "PBEsol": 4.91, "RPBE": 3.65, "r2SCAN+rVV10": 5.32}}, "peak_traction_GPa": {"with_guests": {"r2SCAN": 32.2, "PBEsol": 34.7, "RPBE": 27.6, "r2SCAN+rVV10": 34.6}, "clean": {"r2SCAN": 34.5, "PBEsol": 37.8, "RPBE": 29.8, "r2SCAN+rVV10": 37.1}}, "cut": {"bonds_broken_in_the_cell": "12 Rh–Rh of 2.69 Å", "outermost_atoms": "4 Rh on both faces", "gap_between_its_atomic_planes_ang": 2.19}, "perfect_crystal_r2SCAN": {"space_group": "Fm-3m (225)", "conventional_cell_to_which_the_indices_refer": {"a_ang": 3.8}, "atoms": [{"element": "Rh", "neighbours_ang": "12 Rh at 2.687", "bader_charge_e": 0.0}]}, "guest_in_the_crystal_r2SCAN": {"distance_from_the_cut's_middle_ang": 1.12, "neighbours_ang": "6 Rh at 2.687, 6 Rh at 2.737", "bader_charge_e": 1.56, "expansion_along_the_normal_on_the_coarser_mesh_ang": 0.12, "that_on_the_finer_mesh_estimated_from_its_remaining_stress_ang": 0.09, "starts_on_the_coarser_mesh": [{"start": "one of the search's", "ended": "as the one given"}], "structure": {"cell_ang": [[5.374, 0.0, 0.0], [2.687, 4.654, 0.0], [-2.687, -1.551, 15.476]], "atoms_ang": ["Rh 1.344 0.776 1.082", "Rh 2.686 1.551 3.322", "Rh 4.031 2.327 5.534", "Rh 5.371 3.101 7.731", "Rh 6.718 3.879 9.877", "Rh 8.048 4.647 12.126", "Rh 2.674 3.110 1.139", "Rh 4.031 3.880 3.322", "Rh 5.371 4.656 5.533", "Rh 6.718 5.433 7.731", "Rh 8.060 6.206 9.943", "Rh 9.405 6.996 12.126", "Rh 10.749 7.757 14.370", "Rh 4.031 0.761 1.139", "Rh 5.375 1.551 3.322", "Rh 6.718 2.324 5.533", "Rh 8.064 3.101 7.731", "Rh 9.405 3.877 9.943", "Rh 10.762 4.647 12.126", "Rh 12.092 5.430 14.370", "Rh 5.387 3.110 1.139", "Rh 6.718 3.879 3.388", "Rh 8.064 4.656 5.533", "Rh 9.405 5.430 7.731", "Rh 10.750 6.206 9.943", "Rh 12.092 6.981 12.183", "Rh 13.436 7.757 14.370", "Sc 9.405 5.430 14.370"]}}, "guest_on_a_face_r2SCAN": {"face": "upper", "height_over_the_host's_outermost_atom_ang": 0.27, "neighbours_ang": "6 Rh at 2.701, 3 Rh at 2.885", "bader_charge_e": 1.57, "work_function_eV": {"upper_face": 4.49, "lower_face": 5.13}, "starts_on_the_coarser_mesh": [{"start": "one of the search's", "ended": "as the one given"}], "structure": {"cell_ang": [[5.374, 0.0, 0.0], [2.687, 4.654, 0.0], [0.0, 0.0, 25.7]], "atoms_ang": ["Rh 1.344 0.775 6.289", "Rh 2.689 1.552 8.440", "Rh 4.031 2.327 10.629", "Rh 5.375 3.102 12.832", "Rh 6.718 3.878 14.984", "Rh 8.065 4.656 17.222", "Rh 2.688 3.102 6.296", "Rh 4.031 3.876 8.440", "Rh 5.374 4.654 10.616", "Rh 6.718 5.430 12.832", "Rh 8.062 6.205 15.049", "Rh 9.406 6.977 17.222", "Rh 10.762 7.749 19.385", "Rh 4.031 0.776 6.296", "Rh 5.373 1.552 8.440", "Rh 6.718 2.325 10.616", "Rh 8.062 3.102 12.832", "Rh 9.406 3.878 15.049", "Rh 10.746 4.656 17.222", "Rh 12.093 5.444 19.385", "Rh 5.374 3.102 6.296", "Rh 6.718 3.878 8.444", "Rh 8.063 4.654 10.616", "Rh 9.406 5.430 12.832", "Rh 10.749 6.205 15.049", "Rh 12.093 6.981 17.263", "Rh 13.423 7.749 19.385", "Sc 9.406 5.430 19.656"]}}, "clean_slab_r2SCAN": {"work_function_eV": 5.12, "largest_move_from_the_crystal's_sites_ang": 0.05}, "rigid_opening_with_guests_r2SCAN": {"columns": ["opening_ang", "energy_J_per_m2", "traction_GPa", "largest_moment_muB"], "rows": ["0 | 0.0 | 0.29 | –", "0.25 | 0.396 | 26.7 | –", "0.45 | 1.0 | 32.1 | –", "0.5 | 1.161 | 32.2 | –", "0.65 | 1.638 | 31.1 | –", "0.9 | 2.357 | 26.2 | –", "1.4 | 3.389 | 15.4 | –", "2.2 | 4.16 | 5.36 | –", "apart | 4.526 | – | 0.42"]}, "rigid_opening_clean_r2SCAN": {"columns": ["opening_ang", "energy_J_per_m2", "traction_GPa"], "rows": ["0 | 0.0 | 0.17", "0.25 | 0.437 | 29.2", "0.45 | 1.093 | 34.5", "0.65 | 1.77 | 32.6", "0.9 | 2.513 | 26.8", "1.4 | 3.545 | 15.1", "2.2 | 4.276 | 4.88", "apart | 4.594 | –"]}, "notes_on_the_results": {"doubts": ["From either of two starts, a single point for PBEsol's value kept under half the moments of the state that it repeats, so it may be another magnetic state's.", "From either of two starts, a single point for RPBE's value kept under half the moments of the state that it repeats, so it may be another magnetic state's.", "r²SCAN gave the host's atoms at the faces moments of up to 0.42 μB, though the crystal isn't a magnet. It tends to overstate metals' magnetism."]}, "run_times": ["r²SCAN relaxation of the crystal, in VASP (1 atoms): 168 s on 16 vCPUs (AMD EPYC).", "a search of cuts and their faces on the learned potential PET-MAD (7 atoms): 60 s on 16 vCPUs (Intel Xeon).", "r²SCAN relaxation of a slab, in VASP (7 atoms): 399 s on 16 vCPUs (AMD EPYC).", "r²SCAN trial of moments, in VASP (7 atoms): 632 s on 16 vCPUs (AMD EPYC).", "r²SCAN relaxation of a slab, from a shake, in VASP (7 atoms): 745 s on 16 vCPUs (AMD EPYC).", "a search of faces in a wider cell on the learned potential PET-MAD (28 atoms): 215 s on 16 vCPUs (AMD EPYC).", "r²SCAN relaxation of a slab, in VASP, 2 runs (28 atoms): 482 to 3,198 s each on 32 vCPUs (AMD EPYC).", "r²SCAN trial of moments, in VASP, 3 runs (28 atoms): 1,081 to 1,824 s each on 32 vCPUs (AMD EPYC, Intel Xeon).", "r²SCAN relaxation of a slab, from a shake, in VASP (28 atoms): 6,677 s on 32 vCPUs (AMD EPYC).", "a search of a guest's sites on the learned potential PET-MAD (28 atoms): 79 s on 16 vCPUs (AMD EPYC).", "r²SCAN single point of the closed cell, in VASP, 3 runs (28 atoms): 384 to 1,190 s each on 32 vCPUs (AMD EPYC, Intel Xeon).", "r²SCAN single point of a slab, in VASP, 4 runs (28 atoms): 1,616 to 4,261 s each on 32 vCPUs (AMD EPYC, Intel Xeon).", "r²SCAN single point of a partly opened cut, in VASP, 13 runs (28 atoms): 842 to 5,336 s each on 32 vCPUs (AMD EPYC, Intel Xeon).", "PBEsol relaxation of the crystal, in VASP (1 atoms): 27 s on 16 vCPUs (AMD EPYC).", "PBEsol single point of the closed cell, in VASP, 2 runs (28 atoms): 501 to 710 s each on 32 vCPUs (AMD EPYC).", "PBEsol single point of a slab, in VASP, 5 runs (28 atoms): 475 to 4,722 s each on 32 vCPUs (AMD EPYC, Intel Xeon).", "PBEsol single point of a partly opened cut, in VASP, 2 runs (28 atoms): 564 to 884 s each on 32 vCPUs (AMD EPYC).", "RPBE relaxation of the crystal, in VASP (1 atoms): 35 s on 16 vCPUs (AMD EPYC).", "RPBE single point of the closed cell, in VASP, 2 runs (28 atoms): 401 to 991 s each on 32 vCPUs (AMD EPYC).", "RPBE single point of a slab, in VASP, 5 runs (28 atoms): 646 to 6,004 s each on 32 vCPUs (AMD EPYC, Intel Xeon).", "RPBE single point of a partly opened cut, in VASP, 2 runs (28 atoms): 758 to 1,242 s each on 32 vCPUs (AMD EPYC).", "r²SCAN+rVV10 single point of the closed cell, in VASP, 2 runs (28 atoms): 573 to 1,991 s each on 32 vCPUs (AMD EPYC, Intel Xeon).", "r²SCAN+rVV10 single point of a slab, in VASP, 4 runs (28 atoms): 882 to 4,102 s each on 32 vCPUs (AMD EPYC, Intel Xeon).", "r²SCAN+rVV10 single point of a partly opened cut, in VASP, 2 runs (28 atoms): 1,178 to 1,511 s each on 32 vCPUs (AMD EPYC, Intel Xeon).", "r²SCAN relaxation of the crystal with its guest, in VASP (28 atoms): 1,015 s on 32 vCPUs (Intel Xeon)."]}